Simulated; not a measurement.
{"formula": "Sr3YIrO6", "space_group": "R-3c", "property": "effective masses", "method": {"name": "r²SCAN without spin–orbit coupling or phonons, as the bare bands' conductivity masses, averaged over each edge's carriers at 300 K", "program": "The DFT code and BoltzTraP2 26.3.1"}, "notes": ["A carrier's mass is the harmonic mean over directions.", "The distance to the next band is the least at one k-point, among the states within 0.1 eV of the edge.", "Spin–orbit coupling on its heavy atoms can change the masses markedly.", "Coordinates of k are in the reciprocal axes of the conventional cell.", "The remaining notes are on the crystal's structure and ground state.", "In our tests on compounds of Rh, Ir, Pd, Pt or Au with oxygen or a halogen, the gap in r²SCAN was typically 30 to 50% narrower than HSE06's, which may itself be too wide.", "With spin–orbit coupling a gap in r²SCAN is usually too narrow, so it needn't be nearer the real one than the gap without."], "caution": "Some of these results are doubtful; see the notes after them.", "structure": {"cell": {"a": 9.774, "c": 11.408}, "sites": [["Sr", "18e", 0.369, 0, 0.25], ["Y", "6a", 0, 0, 0.25], ["Ir", "6b", 0, 0, 0], ["O", "36f", 0.0224, 0.1793, 0.3869]], "relaxed_in": "r²SCAN", "starting_structure": "a guess, made by putting other elements into another crystal's structure, and relaxing or resizing it with learned potentials"}, "values": {"electron_mass_mₑ": 1.4, "electron_masses_by_direction_mₑ": {"in the ab plane": 3.8, "along c": 0.61}, "electron_density_of_states_mass_mₑ": 4.8, "effective_density_of_conduction_states_at_300_K_per_cm3": 2.6e+20, "conduction_bottom_at": "near k = (0.24, 0.1, 0)", "distance_to_the_next_conduction_band_eV": 0.08, "hole_mass_mₑ": 4.5, "hole_masses_by_direction_mₑ": {"in the ab plane": 3.9, "along c": 6.3}, "hole_density_of_states_mass_mₑ": 8.7, "effective_density_of_valence_states_at_300_K_per_cm3": 6.4e+20, "valence_top_at": "zone-boundary point k = (0.5, 0.5, 0)", "distance_to_the_next_valence_band_eV": 0.0}, "ground_state": {"method": "r²SCAN", "program": "dft", "energy_above_hull_meV_per_atom": 0, "magnetic_order": "none"}, "notes_on_the_results": {"notes": ["HSE06 puts the conduction bottom at Γ, so the electrons' masses may differ from these."], "on_the_method": {"known_error": "We have no test on bands as narrow as its holes', whose masses depend strongly on the functional, and whose real carriers often hop as small polarons."}}, "run_times": {"this_property": ["r²SCAN single point with band energies, 3 runs (22 atoms, 32 k-points): from 13 s (bands at 1 k-point) to 25 s (bands at 28 k-points) on 4 vCPUs (AMD EPYC), summing to 53 s.", "r²SCAN single point with band energies, 4 runs (22 atoms, 32 k-points): from 25 s (bands at 180 k-points) to 34 s (bands at 320 k-points) on 16 vCPUs (AMD EPYC), summing to 2.0 min.", "BoltzTraP2, band interpolation and Boltzmann transport (22 atoms, 11 bands, 443 irreducible k-points): 17 s on 4 vCPUs (Intel Xeon).", "Together these used 37 vCPU-minutes."]}}